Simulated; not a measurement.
{"film": "amorphous In–Si–Zn oxide (In:Si:Zn = 3:1:2)", "defect": "an oxygen vacancy", "series": "Oxygen vacancies in amorphous In–Si–Zn oxide (In:Si:Zn = 3:1:2), from site to site", "method": "Plane-wave PAW DFT in our DFT code, at the one k-point (¼, ¼, ¼) and at the film's own fixed lattice. r²SCAN found the structures, with the middle of a smooth cutoff at 330 eV in the searches and then at 540 eV. HSE06, DD-PBE0 and HISS are single points at those structures, at 510 eV. DD-PBE0 has 1/ε∞ = 0.282 of exact exchange, by the film's calculated ε∞, and HISS is a double range-separated hybrid. An even number of electrons was relaxed without spin, and then tested for a lower magnetic state in r²SCAN, but in the hybrids only at saddles with a narrow gap. \"HSE06, relaxed\" is no single point, but has each structure converged again in HSE06. At each charge DFT relaxed starting structures about the site, and for a full shell that stayed there a learned potential proposed more. The lowest form at the site was taken, which needn't be the lowest in the cell. Where hops were searched, it then settled, step by step, into any lower minimum that it reaches with its electrons kept, either over less than 0.2 eV or, if that minimum is no hop away, by a way no higher than its lowest hop. Values are for the settled form unless they say otherwise. A vacancy lies at that O site of the perfect film which is left over when all O are matched to those by the least movement, so it can move while trapped electrons stay on some of the same metals. An ionised one often settles at another site, and its main level then includes that move. Annealing, which wasn't done, would let an ionised one find lower sites and the glass close up further about it, and so raise its levels. Where no other start held two electrons, some moved metals or an O by 1 to 3 Å to make room for them, and how fast such a form arises is unknown. A hop moves an O or H by over 1.5 Å to another site, or changes what an H is bonded to. It keeps any trapped electrons at every minimum and saddle on its way, and in r²SCAN has a barrier back of at least 0.15 eV. Its barrier is r²SCAN's highest saddle over the start, with no zero-point energy or correction for images. Where it has several, those within 0.1 eV of that one were tested too, and some lower ones, as where its prefactor is large. Its rate adds the waiting time over any of them that lengthens the wait by a quarter or more in some method. An untested one may still be the slowest. A rate is along that one way, and counts no time in any minimum but the start. A hop's end may fall further. A single hop may be undone, so these aren't the activation energies of diffusion. Climbing-image nudged elastic bands (NEBs) ran towards the likeliest neighbouring minima. A saddle was sought at each hump, and any that converged was relaxed down both sides, until saddles, or NEBs with no hump, joined the two ends, or a few rounds had run. The lowest hops found are given, with each sort of end in turn. Rates are from harmonic transition-state theory with quantum modes and no thermal expansion, times Skodje and Truhlar's tunnelling factor for a parabolic barrier. A prefactor is one saddle's rate divided by exp(−barrier/kT), so it includes the zero-point energy, which the barrier leaves out. Every method's rate has r²SCAN's prefactor, in which any other mode within 15 cm⁻¹ of zero counts as 15. The modes are the whole cell's, at the lower cutoff. Structures and charges are r²SCAN's. A metal counts as bonded to O and to H within 2.65 and 2.45 Å for In, 2.15 and 1.95 Å for Si and 2.5 and 2.25 Å for Zn. A bond to O is broken or made if it passes that by 0.15 Å on both sides. Coordinates are in Å from the O, the vacant site, the H or the middle of two H.", "film's_making": "The film is modelled by 6 cubic and periodic cells of 145 atoms, with no surface and no hydrogen of their own. They're fully oxidised (In at +3, Si at +4, Zn at +2), so no cation dopes them, and they have no carriers. A learned potential cooled each from a melt, at 30 K/ps from 1,900 to 700 K, at no pressure. Its cations began mixed at random, and cells so small can't show whether they would separate. r²SCAN relaxed the cells to zero pressure, though a cube keeps a shear stress, mostly of 1 to 2 GPa, and aged them: it put a vacancy (neutral, and +2) or a proton at each O, or a hydride beside each metal atom, relaxed, undid that and relaxed again, and kept forms that were over 0.04 eV lower with no O–O or metal–metal bond. A wider search can still find lower ones. A sputtered or ALD film isn't made so, and its structure may differ.", "known_errors": "A random sample of defects was repeated, across some tens of amorphous oxides of In or Sn with various other cations. At the same structures, 55 r²SCAN barriers differed in VASP by 0.04 eV (root mean square; 5% of their mean). Against the RPA at the same structures, 227 barriers differed by 14% of their mean in r²SCAN, 8% in HSE06, 7% in DD-PBE0 and 18% in HISS (root mean squares). On average r²SCAN's were 7% lower, and HISS's 7% higher. The following tests are of the same methods in amorphous In–Ga–Zn oxides, and not in this film. At 34 sites r²SCAN's search was repeated with twice the effort and another seed. Of their 50 lowest barriers, 37 stayed within 0.05 eV. The rest moved by a median of 24%, and three several-fold, mostly as the defect began in another form. At the full cutoff and with opposite finite differences, 12 hops' r²SCAN prefactors moved by 0.08 of a decade (root mean square; 20%), but the harmonic approximation itself wasn't tested. Converged again in cells eight times as large, in r²SCAN at the lower cutoff, 61 barriers moved by 0.10 eV (root mean square; 12% of their mean), and most where the defect rearranges the film widely. Nine more had saddles whose filled level lay over r²SCAN's conduction edge or within 0.3 eV of it, and at least four of those ionised. Even with their electrons kept at the defect, the nine fell by 25% on average (17% in HSE06 at those structures), and two by over 75%. ", "lab_check": "Nothing that this method gives for defects in this film has been checked against measurements. Against six measured amorphous oxides with Sn or Mg, HSE06's gaps were on average 31% too narrow, and HISS's and DD-PBE0's 12 and 15% off (root mean squares). What follows is of the same method in oxides of In, Ga and Zn alone. We found no measured barrier or rate that is known to be this defect's, so these values are unchecked. Models of films' anneals and transistors' drift that were built on like calculations have missed their tests against measurements.", "cell": {"atoms": "In30 Si10 Zn20 O85", "side_Å": 12.18, "film's_density_g/cm³": 5.81}, "site": "cell 1, site 135 (SiZn2), an O that was chosen at random, apart from its cell's others", "charges": [{"charge": "+2", "start": {"vacant_O_site_in_the_perfect_film,_which_isn't_the_chosen_one": {"its_metals_(and_how_many_O_each_has)": "In at 2.04 Å (6 O), In at 2.05 Å (6 O), In at 2.20 Å (7 O)", "Bader_charge_e": -1.29, "electron's_potential_energy_over_the_mean_at_O_eV": 1.0}}, "search": "33 relaxations at neighbouring places, 63 NEBs and 62 saddles", "hops": [{"hop": "the vacancy moves", "found_by": "the search from cell 1, site 136 (In3), which reached this same start", "saddles_on_the_way": 1, "film's_change": {"furthest_move": "O by 1.93 Å", "move_over_0.5_Å": "2 O", "bonds_broken": "2 In–O", "bonds_made": "2 In–O and 1 Zn–O"}, "saddle": {"its_unstable_mode_moves_most": "O", "moving_O's_metals": "In at 2.00 Å (6 O), In at 2.06 Å (6 O)", "atoms_within_3.5_Å_of_the_moving_O_xyz": "O 0.00 0.00 0.00; In -0.95 -1.60 0.74; In -0.33 1.37 -1.50; O -0.14 -0.82 2.60; O 1.73 1.67 -1.52; O 1.29 1.71 1.92; In -0.76 1.38 2.44; In 1.81 -1.86 -1.34; O -0.38 -0.40 -2.89; O -1.93 -1.86 -1.25; O 0.94 -2.81 0.50; O -0.92 3.08 0.02; O -2.47 1.35 -1.60; Si -0.99 -1.86 -2.59; In 2.24 2.57 0.24; In 1.68 -1.85 2.35", "imaginary_wavenumber_cm⁻¹": 183}, "end": {"metals_about_the_emptied_site": "In4"}, "end_over_the_start_eV": {"r²SCAN": 0.43, "HSE06": 0.39, "DD-PBE0": 0.39, "HISS": 0.38, "HSE06, relaxed": 0.39}, "barrier_eV": {"r²SCAN": 0.95, "HSE06": 0.96, "DD-PBE0": 0.97, "HISS": 0.99, "HSE06, relaxed": 0.97}, "barrier's_range_across_methods": {"eV": 0.03, "percent_of_their_mean": 3}, "zero-point_change_eV": -0.01, "rates": {"100 °C": {"prefactor_THz": 11.0, "log10_of_the_rate_per_second": {"r²SCAN": 0.2, "HSE06": 0.0, "DD-PBE0": -0.1, "HISS": -0.3, "HSE06, relaxed": 0.0}, "range_in_decades": 0.4}, "250 °C": {"prefactor_THz": 11.0, "log10_of_the_rate_per_second": {"r²SCAN": 3.9, "HSE06": 3.7, "DD-PBE0": 3.7, "HISS": 3.5, "HSE06, relaxed": 3.7}, "range_in_decades": 0.3}, "400 °C": {"prefactor_THz": 11.0, "log10_of_the_rate_per_second": {"r²SCAN": 5.9, "HSE06": 5.8, "DD-PBE0": 5.8, "HISS": 5.7, "HSE06, relaxed": 5.8}, "range_in_decades": 0.2}}}, {"hop": "the vacancy moves", "found_by": "the search from cell 1, site 136 (In3), which reached this same start", "saddles_on_the_way": 2, "film's_change": {"furthest_move": "O by 2.44 Å", "move_over_0.5_Å": "8 O, 2 Zn and 2 In", "bonds_broken": "6 In–O and 5 Zn–O", "bonds_made": "5 In–O and 6 Zn–O"}, "saddle": {"its_unstable_mode_moves_most": "O", "moving_O's_metals": "In at 2.01 Å (5 O), In at 2.15 Å (6 O)", "atoms_within_3.5_Å_of_the_moving_O_xyz": "O 0.00 0.00 0.00; In -0.17 -1.27 -1.54; In -0.20 -1.03 1.88; O -0.53 -2.64 0.19; O -0.53 2.54 -1.50; In 1.23 1.71 -2.27; O 0.87 0.54 2.92; O -2.03 -0.12 2.39; O -0.82 2.42 1.84; In -3.07 -0.60 0.67; O 0.32 0.01 -3.27; In 0.23 3.34 0.24; O 1.62 -2.10 2.17; O 2.03 2.74 -0.56", "imaginary_wavenumber_cm⁻¹": 100}, "end": {"metals_about_the_emptied_site": "In3"}, "end_over_the_start_eV": {"r²SCAN": 0.67, "HSE06": 0.58, "DD-PBE0": 0.56, "HISS": 0.48, "HSE06, relaxed": 0.55}, "barrier_eV": {"r²SCAN": 1.14, "HSE06": 1.05, "DD-PBE0": 1.04, "HISS": 0.99, "HSE06, relaxed": 1.03}, "barrier's_range_across_methods": {"eV": 0.15, "percent_of_their_mean": 14}, "zero-point_change_eV": 0.04, "rates": {"100 °C": {"prefactor_THz": 0.73, "log10_of_the_rate_per_second": {"r²SCAN": -3.5, "HSE06": -2.3, "DD-PBE0": -2.2, "HISS": -1.5, "HSE06, relaxed": -2.1}, "range_in_decades": 2.0}, "250 °C": {"prefactor_THz": 0.91, "log10_of_the_rate_per_second": {"r²SCAN": 1.0, "HSE06": 1.9, "DD-PBE0": 1.9, "HISS": 2.4, "HSE06, relaxed": 2.0}, "range_in_decades": 1.4}, "400 °C": {"prefactor_THz": 1.0, "log10_of_the_rate_per_second": {"r²SCAN": 3.5, "HSE06": 4.1, "DD-PBE0": 4.2, "HISS": 4.6, "HSE06, relaxed": 4.3}, "range_in_decades": 1.1}}}, {"hop": "the vacancy moves", "found_by": "the search from cell 1, site 136 (In3), which reached this same start", "saddles_on_the_way": 2, "film's_change": {"furthest_move": "O by 2.38 Å", "move_over_0.5_Å": "5 O and 1 In", "bonds_broken": "5 In–O and 3 Zn–O", "bonds_made": "3 In–O and 4 Zn–O"}, "saddle": {"its_unstable_mode_moves_most": "O", "moving_O's_metals": "In at 1.96 Å (5 O), In at 1.96 Å (5 O)", "atoms_within_3.5_Å_of_the_moving_O_xyz": "O 0.00 0.00 0.00; In -1.80 -0.46 -0.62; In 1.31 -1.21 0.83; O 0.57 2.56 0.69; O -2.06 1.58 -0.86; O 2.25 0.56 1.72; O 1.04 -2.50 -1.05; In -1.58 2.57 0.94; O -1.83 -2.57 0.00; In 1.37 -1.09 -2.69; Si 1.67 2.10 1.81; O 2.81 0.13 -1.81", "imaginary_wavenumber_cm⁻¹": 160}, "end": {"metals_about_the_emptied_site": "In2Zn"}, "end_over_the_start_eV": {"r²SCAN": 0.96, "HSE06": 0.85, "DD-PBE0": 0.84, "HISS": 0.81, "HSE06, relaxed": 0.85}, "barrier_eV": {"r²SCAN": 1.53, "HSE06": 1.45, "DD-PBE0": 1.44, "HISS": 1.45, "HSE06, relaxed": 1.44}, "barrier's_range_across_methods": {"eV": 0.09, "percent_of_their_mean": 6}, "zero-point_change_eV": 0.03, "rates": {"100 °C": {"prefactor_THz": 9.0, "log10_of_the_rate_per_second": {"r²SCAN": -7.7, "HSE06": -6.6, "DD-PBE0": -6.5, "HISS": -6.7, "HSE06, relaxed": -6.5}, "range_in_decades": 1.2}, "250 °C": {"prefactor_THz": 11.0, "log10_of_the_rate_per_second": {"r²SCAN": -1.7, "HSE06": -0.9, "DD-PBE0": -0.9, "HISS": -0.9, "HSE06, relaxed": -0.8}, "range_in_decades": 0.9}, "400 °C": {"prefactor_THz": 12.0, "log10_of_the_rate_per_second": {"r²SCAN": 1.7, "HSE06": 2.3, "DD-PBE0": 2.3, "HISS": 2.2, "HSE06, relaxed": 2.3}, "range_in_decades": 0.7}}}, {"hop": "the vacancy moves", "found_by": "the search from cell 1, site 136 (In3), which reached this same start", "saddles_on_the_way": 2, "film's_change": {"furthest_move": "O by 2.23 Å", "move_over_0.5_Å": "7 O, 2 Zn and 2 In", "bonds_broken": "6 In–O and 6 Zn–O", "bonds_made": "4 In–O and 6 Zn–O"}, "saddle": {"its_unstable_mode_moves_most": "O", "moving_O's_metals": "In at 2.07 Å (6 O), In at 2.19 Å (6 O)", "atoms_within_3.5_Å_of_the_moving_O_xyz": "O 0.00 0.00 0.00; In -1.54 1.26 -0.59; In 0.85 -1.89 -0.70; O 2.54 -0.94 0.08; In -1.98 -1.41 1.41; O -1.61 -0.41 -2.31; O -2.54 0.53 1.25; In 2.49 0.62 -1.47; In 1.32 2.41 1.24; O 1.37 -0.82 -2.58; O 0.10 1.51 2.65; Si -2.00 -1.93 -1.92; O 0.46 -3.21 1.05; O -2.84 -1.86 -0.54", "imaginary_wavenumber_cm⁻¹": 177}, "end": {"metals_about_the_emptied_site": "In3"}, "end_over_the_start_eV": {"r²SCAN": 1.33, "HSE06": 1.26, "DD-PBE0": 1.23, "HISS": 1.15, "HSE06, relaxed": 1.24}, "barrier_eV": {"r²SCAN": 1.74, "HSE06": 1.7, "DD-PBE0": 1.69, "HISS": 1.67, "HSE06, relaxed": 1.68}, "barrier's_range_across_methods": {"eV": 0.07, "percent_of_their_mean": 4}, "zero-point_change_eV": 0.02, "rates": {"100 °C": {"prefactor_THz": 4.0, "log10_of_the_rate_per_second": {"r²SCAN": -10.9, "HSE06": -10.3, "DD-PBE0": -10.2, "HISS": -9.9, "HSE06, relaxed": -10.1}, "range_in_decades": 0.9}, "250 °C": {"prefactor_THz": 4.5, "log10_of_the_rate_per_second": {"r²SCAN": -4.1, "HSE06": -3.7, "DD-PBE0": -3.6, "HISS": -3.4, "HSE06, relaxed": -3.6}, "range_in_decades": 0.7}, "400 °C": {"prefactor_THz": 4.8, "log10_of_the_rate_per_second": {"r²SCAN": -0.3, "HSE06": 0.0, "DD-PBE0": 0.0, "HISS": 0.2, "HSE06, relaxed": 0.1}, "range_in_decades": 0.5}}}, {"hop": "the vacancy moves", "saddles_on_the_way": 2, "at_the_highest": "a rearrangement on the way", "film's_change": {"furthest_move": "O by 2.22 Å", "move_over_0.5_Å": "16 O, 4 Zn and 2 In", "bonds_broken": "7 In–O, 1 Si–O and 6 Zn–O", "bonds_made": "5 In–O, 1 Si–O and 6 Zn–O"}, "saddle": {"its_unstable_mode_moves_most": "O", "moving_O's_metals": "Zn at 1.90 Å (4 O), In at 2.06 Å (5 O), Zn at 2.15 Å (5 O)", "atoms_within_3.5_Å_of_the_moving_O_xyz": "O 0.00 0.00 0.00; Zn 0.69 0.13 1.77; In -0.54 1.95 -0.38; Zn -0.26 -1.82 -1.10; Si 2.31 -0.11 -0.86; O 2.44 0.35 0.74; O 1.55 -1.29 -1.66; O -2.12 -1.61 -0.30; O -1.78 1.65 1.47; In -2.53 -0.49 1.48; O 2.18 1.36 -1.58; O -2.39 1.31 -1.38; Zn -2.66 -0.55 -1.94; O 0.20 -1.21 3.13; O 0.82 3.26 0.58", "imaginary_wavenumber_cm⁻¹": 128}, "end": {"metals_about_the_emptied_site": "InZn3"}, "end_over_the_start_eV": {"r²SCAN": 0.58, "HSE06": 0.39, "DD-PBE0": 0.33, "HISS": 0.09, "HSE06, relaxed": 0.36}, "barrier_eV": {"r²SCAN": 1.82, "HSE06": 1.84, "DD-PBE0": 1.86, "HISS": 1.93, "HSE06, relaxed": 1.84}, "barrier's_range_across_methods": {"eV": 0.1, "percent_of_their_mean": 6}, "zero-point_change_eV": 0.0, "rates": {"100 °C": {"prefactor_THz": 1.3, "log10_of_the_rate_per_second": {"r²SCAN": -12.5, "HSE06": -12.8, "DD-PBE0": -12.9, "HISS": -13.9, "HSE06, relaxed": -12.7}, "range_in_decades": 1.4}, "250 °C": {"prefactor_THz": 1.3, "log10_of_the_rate_per_second": {"r²SCAN": -5.5, "HSE06": -5.6, "DD-PBE0": -5.8, "HISS": -6.4, "HSE06, relaxed": -5.6}, "range_in_decades": 1.0}, "400 °C": {"prefactor_THz": 1.3, "log10_of_the_rate_per_second": {"r²SCAN": -1.5, "HSE06": -1.7, "DD-PBE0": -1.8, "HISS": -2.3, "HSE06, relaxed": -1.7}, "range_in_decades": 0.8}}}, {"hop": "the vacancy moves", "saddles_on_the_way": 5, "film's_change": {"furthest_move": "O by 2.35 Å", "move_over_0.5_Å": "6 O, 4 Zn and 1 In", "bonds_broken": "8 In–O, 1 Si–O and 5 Zn–O", "bonds_made": "6 In–O, 1 Si–O and 5 Zn–O"}, "saddle": {"its_unstable_mode_moves_most": "O", "moving_O's_metals": "Zn at 1.92 Å (4 O), Zn at 2.10 Å (4 O), Zn at 2.27 Å (4 O), In at 2.40 Å (6 O)", "atoms_within_3.5_Å_of_the_moving_O_xyz": "O 0.00 0.00 0.00; Zn 0.90 0.99 -1.37; Zn -0.29 -0.69 1.96; Zn 1.75 -1.43 0.22; In -0.85 -1.55 -1.62; Si -0.78 2.57 0.32; O 2.32 1.66 0.12; O -1.97 1.84 1.10; O -2.65 -1.08 -0.67; O 0.49 -0.52 -2.89; O 1.33 -2.46 -1.27; O 1.49 -1.69 2.11; Zn -3.11 0.62 0.02; O -1.16 -2.59 1.63; O 0.92 1.19 3.10; O -0.92 3.14 -1.12", "imaginary_wavenumber_cm⁻¹": 152}, "end": {"metals_about_the_emptied_site": "InZn3"}, "end_over_the_start_eV": {"r²SCAN": 1.09, "HSE06": 1.01, "DD-PBE0": 0.98, "HISS": 0.9}, "barrier_eV": {"r²SCAN": 3.66, "HSE06": 3.84, "DD-PBE0": 3.87, "HISS": 3.97, "HSE06, relaxed": 3.83}, "barrier's_range_across_methods": {"eV": 0.31, "percent_of_their_mean": 8}, "zero-point_change_eV": -0.05, "other_saddles_that_slow_it": [{"over_r²SCAN's_highest_eV": {"r²SCAN": -0.06, "HSE06": -0.1, "DD-PBE0": -0.11, "HISS": -0.14}, "imaginary_wavenumber_cm⁻¹": 47, "zero-point_change_eV": -0.03, "prefactor_THz": {"100 °C": 460.0, "250 °C": 510.0, "400 °C": 530.0}}, {"over_r²SCAN's_highest_eV": {"r²SCAN": -0.08, "HSE06": -0.05, "DD-PBE0": -0.05, "HISS": -0.01}, "imaginary_wavenumber_cm⁻¹": 71, "zero-point_change_eV": -0.05, "prefactor_THz": {"100 °C": 800.0, "250 °C": 780.0, "400 °C": 790.0}}], "rates": {"100 °C": {"prefactor_THz": 6700.0, "log10_of_the_rate_per_second": {"r²SCAN": -34.2, "HSE06": -36.5, "DD-PBE0": -37.0, "HISS": -38.7, "HSE06, relaxed": -36.4}, "range_in_decades": 4.4}, "250 °C": {"prefactor_THz": 6900.0, "log10_of_the_rate_per_second": {"r²SCAN": -20.2, "HSE06": -21.8, "DD-PBE0": -22.2, "HISS": -23.4, "HSE06, relaxed": -21.8}, "range_in_decades": 3.1}, "400 °C": {"prefactor_THz": 7000.0, "log10_of_the_rate_per_second": {"r²SCAN": -12.5, "HSE06": -13.7, "DD-PBE0": -14.0, "HISS": -14.9, "HSE06, relaxed": -13.7}, "range_in_decades": 2.4}}, "notes": ["At the end, relaxing in HSE06 led to another structure, with a move of 0.8 Å, so that has no value.", "Its prefactor is unusually large, as the modes are much softer at the saddle. The harmonic rate may be too high.", "Its rates count the other saddles given too, while the barrier and the prefactor beside them are those of r²SCAN's highest alone. A height over it is from single points at both saddles, as the search left them, with spin tested only at a narrow gap. Relaxed HSE06 takes HSE06's."]}, {"hop": "the vacancy moves", "saddles_on_the_way": 3, "film's_change": {"furthest_move": "O by 2.20 Å", "move_over_0.5_Å": "7 O and 1 In", "bonds_broken": "7 In–O, 1 Si–O and 1 Zn–O", "bonds_made": "7 In–O, 1 Si–O and 2 Zn–O"}, "saddle": {"its_unstable_mode_moves_most": "O", "moving_O's_metals": "Zn at 1.84 Å (3 O), In at 2.04 Å (5 O), In at 2.54 Å (5 O)", "atoms_within_3.5_Å_of_the_moving_O_xyz": "O 0.00 0.00 0.00; Zn 1.23 -1.36 -0.03; In -1.34 1.11 1.05; In 1.70 1.88 0.18; Si -2.30 -1.67 -0.18; O 1.42 1.70 -1.86; O -2.03 -1.56 1.38; O 1.03 -0.86 -2.60; O -0.70 0.49 2.96; O -1.27 2.80 -0.24; O 0.54 2.59 1.68; O 1.65 -1.80 1.98; O 3.20 0.39 0.30; O -3.12 -0.51 -0.84; In -0.35 -1.56 2.90; O 0.91 -3.19 -0.40; Si 1.95 0.48 -2.76", "imaginary_wavenumber_cm⁻¹": 227}, "end": {"metals_about_the_emptied_site": "SiZn2"}, "end_over_the_start_eV": {"r²SCAN": 1.45, "HSE06": 1.3, "DD-PBE0": 1.28, "HISS": 1.23, "HSE06, relaxed": 1.29}, "barrier_eV": {"r²SCAN": 3.94, "HSE06": 4.0, "DD-PBE0": 4.02, "HISS": 4.09, "HSE06, relaxed": 3.99}, "barrier's_range_across_methods": {"eV": 0.15, "percent_of_their_mean": 4}, "zero-point_change_eV": -0.05, "rates": {"100 °C": {"prefactor_THz": 820.0, "log10_of_the_rate_per_second": {"r²SCAN": -38.3, "HSE06": -39.1, "DD-PBE0": -39.4, "HISS": -40.3, "HSE06, relaxed": -38.9}, "range_in_decades": 2.0}, "250 °C": {"prefactor_THz": 790.0, "log10_of_the_rate_per_second": {"r²SCAN": -23.0, "HSE06": -23.6, "DD-PBE0": -23.8, "HISS": -24.5, "HSE06, relaxed": -23.5}, "range_in_decades": 1.4}, "400 °C": {"prefactor_THz": 780.0, "log10_of_the_rate_per_second": {"r²SCAN": -14.6, "HSE06": -15.1, "DD-PBE0": -15.2, "HISS": -15.7, "HSE06, relaxed": -15.0}, "range_in_decades": 1.1}}}, {"hop": "the vacancy moves", "saddles_on_the_way": 5, "film's_change": {"furthest_move": "O by 2.03 Å", "move_over_0.5_Å": "13 O, 1 In and 3 Zn", "bonds_broken": "8 In–O, 1 Si–O and 5 Zn–O", "bonds_made": "7 In–O and 5 Zn–O"}, "saddle": {"its_unstable_mode_moves_most": "O", "moving_O's_metals": "In at 2.00 Å (5 O), In at 2.09 Å (6 O)", "atoms_within_3.5_Å_of_the_moving_O_xyz": "O 0.00 0.00 0.00; In -1.86 -0.60 -0.41; In 0.78 1.92 0.26; O 2.39 -1.59 -0.26; O -1.95 0.74 -2.16; In 0.07 0.07 3.04; O 0.08 2.02 2.27; In 0.18 1.11 -2.89; O 2.90 1.01 0.43; O 1.42 2.22 -1.73; O 1.94 -0.49 2.49; O -1.30 2.95 0.00; O -2.20 -1.98 1.38; O -3.16 0.65 0.74; Si 3.37 -0.27 -0.42", "imaginary_wavenumber_cm⁻¹": 131}, "end": {"metals_about_the_emptied_site": "SiZn2"}, "end_over_the_start_eV": {"r²SCAN": 3.94, "HSE06": 4.02, "DD-PBE0": 4.03, "HISS": 4.05, "HSE06, relaxed": 4.0}, "barrier_eV": {"r²SCAN": 4.22, "HSE06": 4.32, "DD-PBE0": 4.34, "HISS": 4.38, "HSE06, relaxed": 4.3}, "barrier's_range_across_methods": {"eV": 0.15, "percent_of_their_mean": 4}, "zero-point_change_eV": -0.01, "rates": {"100 °C": {"prefactor_THz": 520.0, "log10_of_the_rate_per_second": {"r²SCAN": -42.3, "HSE06": -43.7, "DD-PBE0": -43.9, "HISS": -44.4, "HSE06, relaxed": -43.3}, "range_in_decades": 2.0}, "250 °C": {"prefactor_THz": 640.0, "log10_of_the_rate_per_second": {"r²SCAN": -25.9, "HSE06": -26.8, "DD-PBE0": -27.0, "HISS": -27.3, "HSE06, relaxed": -26.6}, "range_in_decades": 1.5}, "400 °C": {"prefactor_THz": 710.0, "log10_of_the_rate_per_second": {"r²SCAN": -16.8, "HSE06": -17.5, "DD-PBE0": -17.6, "HISS": -17.9, "HSE06, relaxed": -17.3}, "range_in_decades": 1.1}}}]}, {"charge": "0", "start": {"vacant_O_site_in_the_perfect_film": {"its_metals_(and_how_many_O_each_has)": "Si at 1.59 Å (4 O), Zn at 1.94 Å (4 O), Zn at 2.04 Å (4 O)", "Bader_charge_e": -1.54, "electron's_potential_energy_over_the_mean_at_O_eV": -0.1}, "trapped_electrons": {"of_the_highest_filled_level": "Si with 3 O has 22% (and gains 1.03 e), Zn with 3 O has 21% (and gains 0.40 e)", "closest_of_those_metals": "Si–Zn at 2.31 Å, against 3.11 in the perfect film"}}, "search": "10 relaxations at neighbouring places, 15 NEBs and 16 saddles", "ionising": "It can give electrons to the conduction band. In r²SCAN the lowest such way found has its top 1.71 eV over the start. That is only an upper bound, and has no rate, since the band lies well over its true edge at this k-point. That way is lower than any hop that was found at this charge, so in r²SCAN it would probably ionise first.", "hops": [{"hop": "the vacancy moves", "saddles_on_the_way": 2, "at_the_highest": "a rearrangement on the way", "film's_change": {"furthest_move": "O by 3.66 Å", "move_over_0.5_Å": "5 O and 3 Zn", "bonds_broken": "4 In–O, 1 Si–O and 4 Zn–O", "bonds_made": "1 Si–O and 5 Zn–O"}, "saddle": {"its_unstable_mode_moves_most": "O", "moving_O's_metals": "Si at 1.76 Å (4 O), Zn at 2.08 Å (4 O), In at 2.15 Å (5 O)", "atoms_within_3.5_Å_of_the_moving_O_xyz": "O 0.00 0.00 0.00; Si -0.90 -1.06 1.09; Zn 1.98 -0.31 0.53; In -1.59 0.87 -1.15; O -2.34 -0.41 0.63; O -0.35 -0.37 2.54; Zn 0.71 -2.66 -0.15; In 0.24 1.77 2.24; O 2.58 0.17 -1.38; O 2.10 1.04 1.80; O 1.33 -2.08 -2.02; O 2.37 -2.14 0.86; O -1.49 -2.43 1.97", "imaginary_wavenumber_cm⁻¹": 212}, "end": {"trapped_electrons": {"of_the_highest_filled_level": "In with 4 O has 38% (and gains 0.95 e), In with 4 O has 4% (and gains 0.10 e), In with 5 O has 4% (and gains 0.10 e)", "closest_of_those_metals": "In–In at 3.30 Å, against 3.07 in the perfect film"}, "metals_about_the_emptied_site": "In3"}, "end_over_the_start_eV": {"r²SCAN": -0.45, "HSE06": -0.56, "DD-PBE0": -0.59, "HISS": -0.72, "HSE06, relaxed": -0.57}, "barrier_eV": {"r²SCAN": 1.72, "HSE06": 1.84, "DD-PBE0": 1.93, "HISS": 2.1, "HSE06, relaxed": 1.83}, "barrier's_range_across_methods": {"eV": 0.38, "percent_of_their_mean": 20}, "zero-point_change_eV": 0.0, "rates": {"100 °C": {"prefactor_THz": 150.0, "log10_of_the_rate_per_second": {"DD-PBE0": -11.9, "HISS": -14.2}, "range_in_decades": 2.3}, "250 °C": {"prefactor_THz": 200.0, "log10_of_the_rate_per_second": {"DD-PBE0": -4.3, "HISS": -5.9}, "range_in_decades": 1.6}, "400 °C": {"prefactor_THz": 220.0, "log10_of_the_rate_per_second": {"DD-PBE0": -0.1, "HISS": -1.4}, "range_in_decades": 1.3}}, "notes": ["At the saddle, in r²SCAN, HSE06 and relaxed HSE06, the highest filled level lies over the conduction edge or within 0.3 eV of it, so in a larger cell the band may take its electrons."]}], "notes": ["The search went on past any minimum in which its electrons stayed on the same two metals, or in the same lone pair of a Sn, Sb or Ge, and counted that as its own site."]}], "note_on_the_runs": "A run of rough relaxations has up to four, with the time of all and the steps of the longest.", "run_times": ["rough r²SCAN relaxations of a search, in our DFT code, 15 runs (144 atoms): 82 to 727 s each on 4 vCPUs (AMD EPYC, Intel Xeon).", "rough r²SCAN bands, with their saddles and descents, in our DFT code, 96 runs (144 atoms): 110 to 5,444 s each on 4 vCPUs (AMD EPYC, AMD EPYC 9755, Intel Xeon).", "r²SCAN saddle search and single point, in our DFT code, 11 runs (144 atoms): 198 to 829 s each on 8 vCPUs (AMD EPYC, Intel Xeon).", "single points in HSE06, DD-PBE0, HISS, with the search for lower states, in our DFT code, 14 runs (144 atoms): 33 to 134 s each on one H100.", "HSE06 saddle search and single point, in our DFT code, 7 runs (144 atoms): 23 to 37 s each on one H100.", "r²SCAN relaxation and single point, in our DFT code, 9 runs (144 atoms): 128 to 572 s each on 8 vCPUs (AMD EPYC, AMD EPYC 9755, Intel Xeon).", "HSE06 relaxation and single point, in our DFT code, 7 runs (144 atoms): 20 to 34 s each on one H100.", "the whole cell's rough r²SCAN force constants, by finite differences, in our DFT code, 14 runs (144 atoms): 112 to 137 s each on one H100.", "single points in r²SCAN, HSE06, DD-PBE0, HISS, with the search for lower states, in our DFT code, 3 runs (144 atoms): 39 to 70 s each on one H100.", "a rough r²SCAN saddle and its descents, in our DFT code (144 atoms): 863 s on 4 vCPUs (Intel Xeon).", "single points in HSE06, DD-PBE0, HISS, with the search for lower states, in our DFT code, 4 runs (144 atoms): 651 to 1,017 s each on 16 vCPUs (AMD EPYC, Intel Xeon).", "HSE06 saddle search and single point, in our DFT code, 2 runs (144 atoms): 573 to 1,673 s each on 16 vCPUs (Intel Xeon).", "HSE06 relaxation and single point, in our DFT code, 2 runs (144 atoms): 388 to 760 s each on 16 vCPUs (AMD EPYC, Intel Xeon)."]}